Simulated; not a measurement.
{"formula": "Nb2NiTe6", "space_group": "C2/m", "property": "orbital make-up of the electronic states", "method": {"name": "r²SCAN+rVV10, with Löwdin's projections of the states", "program": "our DFT code", "known_error": "In our tests on 61 crystals, our DFT code and VASP agreed within 0.05 eV on a centre and 1 point on a share nine times in ten, but another choice of orbitals often changes a share by 10 to 60% of itself, and typically moves a centre by 0.1 eV, or by 0.3 for an early metal's d and 0.7 for a metal's p."}, "notes": ["Our DFT code projects the states on free atoms' orbitals, made orthogonal by Löwdin's method, and our own script averages over energy, so counts and shares are approximate.", "A shell's centre is the mean energy of the middle 80% of its filled states, over all its element's atoms, and its marks are the means around their 10% and 90% points. Its count includes its share of the bonds, so a formally empty shell has one too.", "Energies are from the Fermi level, and states are counted down to −12 eV, or −17 for Nb 4d, Te 5s and Te 5p. A shell may have gaps between its marks, so its centre is a mean and needn't be a level. Weight in a distant band can pull a mark far out, and the centre too.", "Densities of states are of both spins, and are converged to about 5%, except beside narrow peaks and in dips. Those at the Fermi level are averaged over about 0.1 eV, so beside a steep edge they take in its tail.", "The rest of the states lies in shells that aren't named, such as most elements' outer s, or in no orbital, as between the atoms. Most metals' empty p shells aren't projected on, so their neighbours' counts and shares take in part of that weight.", "These states are calculated without spin–orbit coupling, which would split Te 5p."], "structure": {"cell": {"a": 13.74, "b": 3.591, "c": 11.188, "beta": 118.6}, "sites": [["Ni", "2a", 0, 0, 0], ["Nb", "4i", 0.3296, 0, 0.7187], ["Te", "4i", -0.0043, 0, 0.2224], ["Te", "4i", 0.2068, 0, 0.1154], ["Te", "4i", 0.3385, 0, 0.461]], "relaxed_in": "r²SCAN+rVV10", "starting_structure": "a guess, made by putting other elements into a structure that a learned potential had relaxed, and scaling its cell"}, "values": {"filled_shells": {"Ni 3d": {"electrons_per_atom": 8.9, "centre_eV": -1.74, "lower_mark_eV": -3.4, "upper_mark_eV": -0.9}, "Nb 4d": {"electrons_per_atom": 4.3, "centre_eV": -2.54, "lower_mark_eV": null, "upper_mark_eV": -0.6}, "Te 5s": {"electrons_per_atom": 1.8, "centre_eV": -11.38, "lower_mark_eV": -12.5, "upper_mark_eV": -7.3}, "Te 5p": {"electrons_per_atom": 4.2, "centre_eV": -3.04, "lower_mark_eV": -5.1, "upper_mark_eV": -0.9}}, "states_at_the_fermi_level_per_eV_per_atom": 0.27, "mean_states_per_eV_per_atom_in_ranges_from_the_fermi_level": {"−1.5 to 0 eV": 0.94, "−0.3 to 0 eV": 0.49, "0 to 0.3 eV": 0.2, "0 to 1.5 eV": 0.47}, "shares_at_the_fermi_level_percent": {"Nb 4d": 42, "Te 5p": 41, "Ni 3d": 10, "Te 5s": 1, "the rest": 6}, "states_at_the_fermi_level_per_eV_per_atom_of_its_element": {"Ni 3d": 0.24, "Nb 4d": 0.5, "Te 5s": 0.006, "Te 5p": 0.16}}, "ground_state": {"method": "r²SCAN+rVV10", "program": "our DFT code", "energy_above_hull_meV_per_atom": 45, "magnetic_order": "none"}, "notes_on_the_results": {"notes": ["Part of Nb 4d lies far down, among the s bands, which pull its lower mark down to −7.3 eV, so that isn't given as a value.", "Within 1.5 eV of the Fermi level the density of states, per eV and atom and averaged over about 0.1 eV, is highest (1.69) at −1.25 eV. It stays above half of that from −2.83 to −0.73 eV, which reaches beyond those 1.5 eV. Within 1.5 eV of the Fermi level it is lowest (0.17) at +0.25 eV."]}, "run_times": {"this_property": ["Our DFT code, r²SCAN+rVV10 single point with density of states (9 atoms, 11×11×11 k-mesh, 19×19×19 k-mesh for the density of states): 3.6 min on 16 vCPUs (AMD EPYC)."]}}